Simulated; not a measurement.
{"property": "local vibrational modes of a defect", "host": "wurtzite BeO", "formula": "BeO", "defect": "B on a site of Be paired with B on a site of Be", "symbol": "B_Be–B_Be", "charge": "-2", "space_group_of_the_host": "P6_3mc", "series": ["Local modes of B on a site of Be paired with another defect, in wurtzite BeO", "Local modes of B_Be–B_Be in wurtzite BeO, by charge", "Local modes of B_Be–B_Be(-2) across hosts"], "method": "Every value is calculated by DFT, and not measured, in the plane-wave PAW program VASP 6.6.1, and is in the meta-GGA r²SCAN unless it's under another method's name. The cell has 104 sites, on the lattice of r²SCAN in our DFT code, with one mean-value k-point, a cutoff of 500 eV and the PAW files B_GW, Be and O_GW_new. Its charge has a uniform background, and its forces no correction for that. Each run began with a rough one in PBEsol, from neutral atoms, whose mismatch in charge can set off a BRMIX warning there. The form and spin that it starts from were the lowest at this charge in HSE06, in a search of many sites, shapes and spins in our DFT code, on an earlier build, in which this charge is stable for some Fermi levels. That leaves out states whose carrier spreads into the host's bands. Such a search misses a lower form in about 4% of cases. r²SCAN relaxed that start, and moved each light atom (B#1 and B#2) by ±0.02 Å along three axes. The other force constants began as the perfect supercell's in r²SCAN, with guessed springs for new bonds. Those that a local mode needs were then calculated, by further moves along it, until at least 95% of it lay along calculated moves. That analysis is by our own code. To compare methods, the screened hybrid HSE06 and the GGAs PBEsol and RPBE were each set to relax the defect in that cell, and to move it there along the highest of those modes, up to three (only the highest of a degenerate set), allowing for a small change in their shape. All keep that one lattice. Each method's own would change its values. There is no dispersion term, spin–orbit coupling, temperature or zero-point expansion of the lattice.", "lab_check": "For modes of heavier atoms, r²SCAN passed a check against 45 measured lines in semiconductors, with none in an oxide. It found no mode for one. Its harmonic values of the rest were 2.0% off on average and 9% at worst, and its changes between defects in one host were 8% off, with the right sign in 269 of the 270 that were over 3%. HSE06 was about 2% off, and PBEsol and RPBE 3 to 4% too low. Over both H and heavier atoms, 45 isotope shifts were 4.6% off. Most of the measured lines were read in abstracts, reviews and tables, and no mode in a gap of the host's bands was among them.", "known_error": "In 95 defects in oxides, nitrides and other crystals with wide gaps, a cell of about twice this size changed local modes by 0.5% on average and 2.6% at most, but for one that relaxed otherwise. A 2×2×2 k-mesh changed those of about 120 defects by 0.2% on average and 3% at most. Harder PAW files at 950 eV changed 115 defects' modes by 0.5% on average and 7% at most. Moving every atom changed three defects' by at most 0.2%. A mode near a band's edge can count as local in one cell and not in another, and one can be missed if it's weakly localised, above all in a gap, or if it lies mostly on a displaced neighbour. Under 1,000 cm⁻¹ HSE06's values, which come from its forces, are now and then rough. ", "definitions": "A local mode here lies outside the perfect crystal's phonon bands (over 1% above their top, or in a gap and 2.5% clear of them), and has at least 30% of its kinetic energy on the light atoms and their neighbours. The defect's other atoms may have modes of their own, which are given apart, and only where they were calculated and lie over 2% above the bands. The point group is that of the atoms within about 3 Å of the defect, to 0.05 Å. Modes that it makes degenerate are given as one, at their mean, since the cell's shape and its k-points can split them, and can lower the point group too. Wavenumbers are harmonic unless they're called anharmonic, and are for each element's commonest isotope. Whether a mode shows in infrared absorption or Raman scattering isn't calculated. A light atom's force constants and own wavenumbers are with every other atom held, along its three principal axes, and aren't lines of a spectrum. Its quartiles are those of the wavenumbers among which its kinetic energy along that axis is shared once all atoms move. Inside the host's bands these are rough, since they rest mostly on the perfect crystal's force constants, and are no sharp lines. A small v is a vacancy.", "notes": ["In the search this charge was stable over less than 0.15 eV of Fermi levels in HSE06 and not stable in r²SCAN, so it may not occur in equilibrium."], "structure_in_r²SCAN": {"shape": "One B lies between the sites, with 2 O at 1.39 to 1.61 Å, 1 B at 1.52 Å and 2 Be at 1.96 to 1.99 Å. One B lies 0.60 Å from a 4-fold site of Be, with 2 O at 1.43 to 1.57 Å, 1 B at 1.52 Å and 1 Be at 2.09 Å. A 4-fold site of Be is empty, 1.19 Å from the B and 2.69 Å from the B. Those two atoms are 1.52 Å apart. Of the host's other atoms, these have drawn apart: O–Be from 1.64 to 2.42 Å.", "point_group": "C1", "atoms_Å": {"B#1": "0.000 0.000 0.000", "B#2": "0.781 1.287 0.243", "O#3": "-0.822 0.194 -1.108", "O#4": "1.233 1.443 1.596", "O#5": "0.978 2.558 -0.656", "O#6": "-0.344 -0.928 1.275", "Be#7": "-0.423 0.626 1.813", "Be#8": "1.837 -0.714 -0.266"}, "largest_force_left_eV/Å": 0.007}, "electrons_in_r²SCAN": {"net_spin_μB": 0, "least_gap_within_one_spin_at_the_k_point_eV": 4.2, "energies_of_other_net_spins_above_it_unrelaxed_eV": {"2 μB": 3.14}}, "top_of_the_host's_phonon_bands_in_r²SCAN": "1090 cm⁻¹, from the force constants of a perfect cell of 224 sites. Those lack the long-range field of the longest longitudinal optical waves, which may lie higher, or in a gap. Without that field a gap among the optical bands can also close, and a mode in it then isn't listed.", "local_modes": [{"r²SCAN_wavenumber_cm⁻¹": 1429, "degeneracy": 1, "lies": "31% above the host's phonon bands", "motion": "It's shared by B#1 and B#2.", "shares_of_its_kinetic_energy": {"B#1": 0.48, "B#2": 0.4, "O#3": 0.07, "O#4": 0.03}, "moves_for_a_longest_of_1": {"B#1": "-0.70 -0.59 -0.40", "B#2": "0.53 0.68 0.28", "O#3": "0.18 0.01 0.26", "O#4": "-0.09 -0.06 -0.16", "O#5": "-0.05 -0.06 0.01", "O#6": "0.06 0.05 -0.03", "Be#7": "-0.02 0.01 0.11", "Be#8": "0.08 -0.04 -0.03"}, "changes_of_bonds_with_those_moves": {"B#1–O#3": -0.97, "B#1–B#2": 1.81, "B#1–O#6": -0.23, "B#1–Be#7": 0.52, "B#1–Be#8": 0.47, "B#2–O#4": -0.69, "B#2–O#5": -0.51, "B#2–Be#7": 0.41}, "direction_of_B#1's_move": "66° from the c axis", "isotopes_in_r²SCAN": [{"change": "¹⁰B in place of ¹¹B at B#1 and B#2", "wavenumber_cm⁻¹": 1491, "shift_cm⁻¹": 61.4}, {"change": "¹⁸O in place of ¹⁶O at O#3", "wavenumber_cm⁻¹": 1424, "shift_cm⁻¹": -5.2}], "by_method_cm⁻¹": {"r²SCAN": 1429, "HSE06": 1437, "PBEsol": 1382, "RPBE": 1395}, "methods'_range_as_%_of_their_mean": 3.9}, {"r²SCAN_wavenumber_cm⁻¹": 1205, "degeneracy": 1, "lies": "11% above the host's phonon bands", "shares_of_its_kinetic_energy": {"O#3": 0.28, "B#1": 0.25, "B#2": 0.24, "O#4": 0.08}, "moves_for_a_longest_of_1": {"B#1": "0.45 -0.29 0.84", "B#2": "0.51 0.50 0.67", "O#3": "-0.41 -0.02 -0.78", "O#4": "-0.19 -0.17 -0.39", "O#5": "-0.05 -0.03 -0.08", "Be#7": "0.15 -0.02 -0.01", "Be#8": "0.03 0.04 0.06"}, "changes_of_bonds_with_those_moves": {"B#1–O#3": 1.84, "B#1–B#2": 0.66, "B#1–O#6": -0.74, "B#1–Be#7": -0.64, "B#1–Be#8": -0.4, "B#2–O#4": -1.3, "B#2–Be#7": -0.15}, "direction_of_B#1's_move": "32° from the c axis", "isotopes_in_r²SCAN": [{"change": "¹⁰B in place of ¹¹B at B#1 and B#2", "wavenumber_cm⁻¹": 1235, "shift_cm⁻¹": 29.6}, {"change": "¹⁸O in place of ¹⁶O at O#3", "wavenumber_cm⁻¹": 1187, "shift_cm⁻¹": -18.7}], "by_method_cm⁻¹": {"r²SCAN": 1205, "HSE06": 1222, "PBEsol": 1191, "RPBE": 1197}, "methods'_range_as_%_of_their_mean": 2.5}], "light_atoms_in_r²SCAN": [{"atom": "B#1", "neighbours_Å": {"O#3": 1.393, "B#2": 1.525, "O#6": 1.614, "Be#7": 1.965, "Be#8": 1.988}, "principal_axes": [{"axis": "-0.71 -0.47 -0.53", "force_constant_eV/Å²": 51.3, "own_wavenumber_cm⁻¹": 1126, "quartiles_cm⁻¹": [600, 1210, 1430]}, {"axis": "0.01 -0.75 0.66", "force_constant_eV/Å²": 25.4, "own_wavenumber_cm⁻¹": 792, "quartiles_cm⁻¹": [450, 640, 1030]}, {"axis": "-0.71 0.46 0.54", "force_constant_eV/Å²": 17.8, "own_wavenumber_cm⁻¹": 664, "quartiles_cm⁻¹": [550, 660, 750]}]}, {"atom": "B#2", "neighbours_Å": {"O#4": 1.435, "B#1": 1.525, "O#5": 1.569, "Be#7": 2.087}, "principal_axes": [{"axis": "0.59 0.68 0.43", "force_constant_eV/Å²": 50.0, "own_wavenumber_cm⁻¹": 1111, "quartiles_cm⁻¹": [550, 1210, 1430]}, {"axis": "0.08 0.48 -0.87", "force_constant_eV/Å²": 26.1, "own_wavenumber_cm⁻¹": 802, "quartiles_cm⁻¹": [500, 730, 1020]}, {"axis": "0.80 -0.55 -0.23", "force_constant_eV/Å²": 12.7, "own_wavenumber_cm⁻¹": 560, "quartiles_cm⁻¹": [480, 580, 600]}]}], "bonds_by_method_Å": {"B#1–O#3": {"r²SCAN": 1.393, "HSE06": 1.393, "PBEsol": 1.401, "RPBE": 1.401}, "B#2–O#4": {"r²SCAN": 1.435, "HSE06": 1.435, "PBEsol": 1.448, "RPBE": 1.448}}, "host_crystal": {"primitive_cell_Å": ["2.6907 0.0000 0.0000", "-1.3454 2.3303 0.0000", "0.0000 0.0000 4.3706"], "supercell_matrices": {"104 sites": [[-1, -4, 0], [-3, 1, 0], [-1, -2, -2]]}}, "run_times": ["r²SCAN relaxation, force constants and local modes, in VASP, in the small cell (104 atoms): 2,459 s on 16 vCPUs (AMD EPYC).", "HSE06 relaxation and displacements, in VASP, in the small cell (104 atoms): 3,002 s on 16 vCPUs (AMD EPYC).", "PBEsol relaxation and displacements, in VASP, in the small cell (104 atoms): 324 s on 16 vCPUs (AMD EPYC).", "RPBE relaxation and displacements, in VASP, in the small cell (104 atoms): 364 s on 16 vCPUs (AMD EPYC).", "r²SCAN single point at another spin, in VASP, in the small cell (104 atoms): 128 s on 16 vCPUs (AMD EPYC)."]}